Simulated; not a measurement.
{"series": "Adsorption of water and the alcohols, ROH, on bare tetragonal SrTiO₃(001), TiO₂-ended", "what_changes": "the group R", "about": "These values are gathered from the members' own records, and the series may have further members that aren't given here. A pair of members is compared in the methods that have both. The methods disagree on it if two put it in opposite orders, each by more than any stated margin, and it's otherwise too close to tell if one is within that margin. Signs are counted likewise. A percentage is null where the mean size is within the margin. Agreement between methods doesn't show that they're right.", "quantities": [{"quantity": "adsorption energy, in eV", "methods_and_checks": ["Plane-wave PAW DFT, with one adsorbate in a periodic slab's cell. A learned potential proposed the poses, r²SCAN+rVV10 relaxed the best, and the other functionals took its lowest structure, which they relaxed again on metals and left as it was elsewhere, so another form may be lower in them. Each value is for the lowest structure found in which the adsorbate stays whole, counted from the clean slab and the free adsorbate, and is negative for binding. A member that reacted in every start, or in effect in its lowest structure, is missing. Reactions weren't searched for and no barrier was calculated, so a member with no remark on a lower product may be only metastable too. Members can also differ in their cell, as each one's coverage shows, and unlike surfaces in their slab's thickness and in how fully they're ended."], "members": [{"member": "H2O", "note": "0.8 per nm²; O bonded to the surface's Ti at 2.17 Å, hydrogen-bonded", "r²SCAN+rVV10": -1.01, "rev-vdW-DF2": -0.86, "RPBE-D3": -0.75, "HSE06-D3": -1.0, "ωB97M-V": -1.02}, {"member": "MeOH", "note": "0.8 per nm²; O bonded to the surface's Ti at 2.16 Å", "r²SCAN+rVV10": -1.13, "rev-vdW-DF2": -0.98, "RPBE-D3": -0.9, "HSE06-D3": -1.12, "ωB97M-V": -1.17}, {"member": "EtOH", "note": "0.8 per nm²; O bonded to the surface's Ti at 2.15 Å, hydrogen-bonded", "r²SCAN+rVV10": -1.23, "rev-vdW-DF2": -1.07, "RPBE-D3": -1.01, "HSE06-D3": -1.27, "ωB97M-V": -1.27}], "agreement": {"margin": 0.05, "all methods": {"on_each_member's_sign": {"agree": 3, "disagree": 0}, "on_each_pair's_order": {"agree": 3, "disagree": 0}}, "rev-vdW-DF2 against r²SCAN+rVV10": {"on_each_member's_sign": {"agree": 3, "disagree": 0}, "on_each_pair's_order": {"agree": 3, "disagree": 0}, "mean_difference": 0.153, "mean_absolute_difference_as_percent_of_the_mean_size": 13.6, "mean_absolute_difference_in_changes_between_members_as_percent_of_their_mean_size": 4.5}, "RPBE-D3 against r²SCAN+rVV10": {"on_each_member's_sign": {"agree": 3, "disagree": 0}, "on_each_pair's_order": {"agree": 3, "disagree": 0}, "mean_difference": 0.237, "mean_absolute_difference_as_percent_of_the_mean_size": 21.1, "mean_absolute_difference_in_changes_between_members_as_percent_of_their_mean_size": 18.2}, "HSE06-D3 against r²SCAN+rVV10": {"on_each_member's_sign": {"agree": 3, "disagree": 0}, "on_each_pair's_order": {"agree": 3, "disagree": 0}, "mean_difference": -0.00667, "mean_absolute_difference_as_percent_of_the_mean_size": 1.8, "mean_absolute_difference_in_changes_between_members_as_percent_of_their_mean_size": 22.7}, "ωB97M-V against r²SCAN+rVV10": {"on_each_member's_sign": {"agree": 3, "disagree": 0}, "on_each_pair's_order": {"agree": 3, "disagree": 0}, "mean_difference": -0.03, "mean_absolute_difference_as_percent_of_the_mean_size": 2.7, "mean_absolute_difference_in_changes_between_members_as_percent_of_their_mean_size": 13.6}}}]}